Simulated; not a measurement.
{"material": "P-6m2 MoC(11-20) on I-42m Ag₂ZnSnS₄(103)", "family": "metals on semiconductors and insulators", "design": {"substrate": "Ag2ZnSnS4", "film": "MoC", "fit": 1}, "method": "One abrupt interface between two stoichiometric slabs in vacuum, at 0 K, with the film strained to the substrate. Indices are on the axes of each space group's standard setting. Each crystal was relaxed beforehand in r²SCAN+rVV10 in VASP. The learned potential PET-MAD ranked its faces and endings, and with D3 chose the arrangement, and but for magnetic metals and some other magnets set the film's thinning and inner displacements and each slab's far face, which DFT holds as they are. r²SCAN+rVV10 in our DFT code (PAW, 480 eV, dipole correction) relaxed up to 6 Å on each side of the interface, and the same atoms of each slab alone, for up to three pairs of endings. The values are those of the pair with the highest work of separation less the cost of its two cuts, which is the potential's less what the bare slabs gain in DFT. Band edges are those of the unstrained bulk crystals in HSE06, plus any spin–orbit shift from r²SCAN in VASP, lined up by the atoms' potentials in each slab's middle, and followed to the interface along any field there.", "check_against_measurements": {"summary": "The barriers were compared with published measurements on 249 pairs, whatever face was measured and with a pair's two barriers related by its measured gap, and were 0.45 eV off for electrons and 0.53 for holes (root mean square), with the largest misses on wide gaps. Their differences between two substrates under one metal beat predicting none, though for electrons only narrowly without the gaps of over 5 eV, but those between two metals on one substrate didn't: they were 0.44 eV off against 0.38, though 70% of those measured at 0.2 eV or more had the right sign. The works were compared with those of 62 pairs, mostly from liquid drops on ceramics or glass and then raised by 28% (the median by which the solid metals' calculated surface energies exceed their liquids' measured surface tensions), and were 0.76 J/m² too high on average, most of all on nitrides, SiC and diamond, and their differences were worse than predicting none (1.04 against 0.54 J/m²). The dipole is unchecked. Where two metals' barriers were calculated to differ by 0.65 eV or more, the measured difference was typically a third of that, so a ranking of metals is the calculation's, and may not hold in real contacts. The 25 electron barriers that were calculated at 0.6 eV or less, with 1.5 eV or more for holes, were 0.5 eV too low on average. About a fifth of the library was added after this comparison: most of its magnets, ordered alloys and semimetals, every crystal of over 24 atoms, and those with Pr, Nd or a noble gas. Eleven electron barriers with those metals, seven of them Cr's, were then 0.77 eV off, or 0.43 without Cr on BN, which was 2.2 eV too low. Three more were stopped unfinished.", "properties": {"electron barrier": {"bar": "missed, with an error in a change of substrate of 0.63 eV, against a bar of 0.40 and 1.31 for predicting no change", "least_change_taken_as_resolved": "0.65 eV"}, "hole barrier": {"bar": "missed, with an error in a change of substrate of 0.80 eV, against a bar of 0.40 and 1.71 for predicting no change", "least_change_taken_as_resolved": "0.8 eV"}}, "failed": {"a barrier's change between two metals on one substrate": "an error of 0.44 eV, against a bar of 0.40 and 0.38 for predicting no change", "work of separation": "an error in a change of 1.04 J/m², against a bar of 0.45 and 0.54 for predicting no change"}}, "known_limit": "Against measurements of liquid metals on crystals with a gap, this method's works of separation did worse than predicting no change. They are those of ideal, clean faces, and can be many times the measured ones, above all on diamond, SiC and nitrides. Our DFT code often warns that a k-mesh, which is shifted off Γ, lacks the crystal's symmetry. For 107 bulk crystals with that warning, the HSE06 gaps were within 0.1 eV of VASP's. Its effect on the slabs is untested.", "warnings": ["Nothing tests how far the two crystals would react in time, or whether this interface could be grown. Other faces, endings or oxygen contents can give very different values."], "caution": "Some of these results are doubtful; see the notes after them.", "substrate": {"formula": "Ag2ZnSnS4", "space_group": "I-42m", "lattice_lengths_A": [5.451, 5.451, 12.152], "face": "(103)", "cells_in_the_ending": 1, "outer_planes_before_relaxing": "SnS, S at 0.6 Å, Ag at 1.1 Å, S at 1.6 Å", "on_the_relaxed_bare_face": "each element's outermost atom lies at a depth of 0.0 Å for S, 0.9 Å for Sn, 1.6 Å for Ag and 1.8 Å for Zn", "hse06_gap_eV": 1.32, "r2scan_rvv10_gap_without_spin_orbit_coupling_eV": 0.64, "spin_orbit_coupling_included": true, "bare_ionisation_energy_eV": 6.16, "bare_electron_affinity_eV": 4.83}, "film": {"formula": "MoC", "space_group": "P-6m2", "lattice_lengths_A": [2.909, 2.909, 2.82], "face": "(11-20)", "cells_in_the_ending": 1, "outer_planes_before_relaxing": "MoC, MoC at 1.5 Å, MoC at 2.9 Å", "on_the_relaxed_bare_face": "each element's outermost atom lies at a depth of 0.0 Å for Mo and 0.1 Å for C", "note": "The lattice lengths are the unstrained crystal's, and the bare levels the strained film's.", "bare_work_function_eV": 4.29}, "fit": "4 cells of MoC(11-20) on 1 of Ag₂ZnSnS₄(103), with [0001] along [010], in 55.5 Å² and 120 atoms; the film is strained by +1.1% and −3.4% in the plane and +0.6% along its normal", "values": {"electron_barrier_eV": 0.87, "hole_barrier_eV": 0.45, "work_of_separation_J_per_m2": 2.42, "shortest_distance_across_A": 1.76, "interface_dipole_eV": -1.41}, "standard_errors": {"electron_barrier_eV": 0.2, "hole_barrier_eV": 0.2, "interface_dipole_eV": 0.2}, "definitions": {"electron_barrier_eV": "The substrate's conduction edge less the Fermi level.", "hole_barrier_eV": "The Fermi level less the substrate's valence edge.", "work_of_separation_J_per_m2": "The energy to part the interface into two relaxed slabs, with the film still strained.", "shortest_distance_across_A": "The shortest distance between an atom of the substrate and one of the film.", "interface_dipole_eV": "How far joining raises the film's levels against the substrate's, from where a common vacuum level puts them.", "standard_errors": "Rough allowances for tied endings, a field in a slab, charge in r²SCAN's bands or a semimetal's gap on the k-mesh. They aren't statistical, and leave out the method's own error."}, "search": ["the learned potential PET-MAD, with D3's dispersion, relaxed 32 placings of 2 pairs of endings, and has a work of separation of 2.51 J/m² for this one", "Ag₂ZnSnS₄ ends, before relaxing and in one cell of its face, in SnS, S at 0.6 Å, Ag at 1.1 Å, S at 1.6 Å", "MoC ends, before relaxing and in one cell of its face, in MoC, MoC at 1.5 Å, MoC at 2.9 Å"], "other_endings": ["in the same DFT with Ag₂ZnSnS₄ ending in Ag, S at 0.5 Å, Zn at 0.8 Å, S at 1.1 Å, which ranks 0.26 J/m² behind: electron barrier 0.18 eV, hole barrier 1.15 eV, dipole −0.63 eV and work of separation 2.16 J/m², with a bare ionisation energy of 6.08 eV for Ag₂ZnSnS₄ and C–Ag nearest across (its joined cell's furthest atom, of Ag, moved 1.47 Å; less sure, for charge in r²SCAN's own bands and a rearranged joined cell)"], "bonding": "shortest distance across 1.76 Å (C–S, the film's atom first); contacts within 1.17 times their covalent radii and 0.7 Å of both atoms' shortest: C–S 1.8 per nm² at 1.76 Å, C–Ag 1.8 per nm² at 2.19 Å, C–Sn 1.8 per nm² at 2.20 Å, Mo–S 9.0 per nm² at 2.39–2.49 Å, Mo–Sn 3.6 per nm² at 2.78–2.87 Å", "structure": {"cell_A": [[5.451, 0.0, 0.0], [-2.725, 10.186, 0.0], [0.0, 0.0, 48.0]], "symbols": "Ag S Zn S Ag S Sn S Ag S Zn S Ag S Sn S Ag S Zn S Ag S Sn S Ag S Zn S Ag S Sn S Ag S Zn S Ag S Sn S Ag S Zn S Ag S Sn S Ag S Zn S Ag S Sn S Mo C Mo C Mo C Mo C Mo C Mo C Mo C Mo C Mo C Mo C Mo C Mo C Mo C Mo C Mo C Mo C Mo C Mo C Mo C Mo C Mo C Mo C Mo C Mo C Mo C Mo C Mo C Mo C Mo C Mo C Mo C Mo C", "substrate_atoms": 56, "positions_from_the_learned_potential_A": [[2.62, 3.3, 8.04], [1.03, 1.69, 7.44], [-0.5, 10.04, 8.28], [-1.35, 8.09, 7.76], [0.08, 6.88, 9.17], [4.27, 4.33, 9.32], [-0.1, 2.15, 9.55], [4.02, 0.12, 9.77], [3.09, 8.37, 10.04], [1.57, 6.3, 10.93], [2.74, 4.3, 11.14], [1.41, 2.41, 11.45], [2.74, 0.29, 11.94], [-1.4, 8.45, 12.48], [0.0, 6.5, 12.77], [4.05, 4.54, 13.06], [0.0, 2.5, 13.59], [4.12, 0.4, 14.07], [2.73, 8.68, 14.4], [1.4, 6.78, 14.73], [2.73, 4.69, 15.21], [1.33, 2.64, 15.73], [2.73, 0.69, 16.02], [-1.4, 8.92, 16.31], [0.0, 6.87, 16.84], [4.12, 4.77, 17.32], [0.0, 2.87, 17.65], [4.12, 0.97, 17.98], [2.73, 9.06, 18.46], [1.33, 7.02, 18.99], [2.73, 5.06, 19.27], [1.33, 3.11, 19.56], [2.73, 1.06, 20.09], [-1.33, 9.15, 20.57], [0.0, 7.25, 20.9], [-1.33, 5.35, 21.23], [0.0, 3.25, 21.71], [4.05, 1.2, 22.24], [2.73, 9.44, 22.53], [1.33, 7.48, 22.82], [2.73, 5.44, 23.34], [1.4, 3.34, 23.82], [2.75, 1.54, 24.16], [-1.22, 9.74, 24.4], [-0.13, 7.53, 24.96], [-1.29, 5.43, 25.42], [0.31, 3.55, 26.09], [3.89, 1.83, 26.21], [0.13, 0.04, 26.42], [1.72, 7.9, 26.7], [2.71, 5.9, 27.05], [1.92, 4.49, 28.7], [3.74, 2.61, 28.64], [-0.95, 9.98, 28.62], [1.78, 8.65, 29.02], [-0.81, 6.68, 28.82], [3.22, 8.08, 40.56], [1.86, 9.55, 40.45], [3.22, 5.44, 39.2], [1.86, 7.13, 39.2], [3.22, 8.01, 37.74], [1.86, 9.71, 37.73], [3.22, 5.46, 36.28], [1.86, 7.16, 36.28], [3.22, 8.01, 34.8], [1.86, 9.71, 34.81], [3.22, 5.46, 33.35], [1.86, 7.15, 33.35], [3.22, 8.0, 31.89], [1.85, 9.7, 31.87], [0.48, 0.47, 30.46], [1.87, 7.05, 30.53], [3.22, 2.99, 40.56], [1.86, 4.45, 40.45], [3.22, 0.35, 39.2], [1.86, 2.03, 39.2], [3.22, 2.92, 37.74], [1.86, 4.62, 37.73], [3.22, 0.37, 36.28], [1.86, 2.07, 36.28], [3.22, 2.92, 34.81], [1.86, 4.62, 34.82], [3.22, 0.36, 33.36], [1.85, 2.06, 33.39], [3.23, 2.9, 31.92], [1.87, 4.57, 31.91], [3.26, 5.45, 30.48], [1.84, 1.97, 30.71], [0.5, 8.08, 40.56], [-0.87, 9.55, 40.45], [0.5, 5.44, 39.2], [-0.87, 7.13, 39.2], [0.5, 8.01, 37.74], [-0.87, 9.71, 37.73], [0.5, 5.46, 36.28], [-0.87, 7.16, 36.28], [0.5, 8.01, 34.8], [-0.87, 9.7, 34.82], [0.5, 5.46, 33.35], [-0.87, 7.15, 33.34], [0.5, 8.0, 31.88], [-0.88, 9.7, 31.88], [3.2, 0.44, 30.46], [-0.86, 7.07, 30.52], [0.5, 2.99, 40.56], [-0.87, 4.45, 40.45], [0.5, 0.35, 39.2], [4.58, 2.03, 39.2], [0.5, 2.92, 37.74], [-0.87, 4.62, 37.73], [0.5, 0.37, 36.28], [4.58, 2.07, 36.28], [0.5, 2.92, 34.82], [-0.87, 4.62, 34.82], [0.49, 0.36, 33.36], [4.58, 2.06, 33.38], [0.49, 2.91, 31.91], [-0.85, 4.61, 31.88], [0.5, 5.44, 30.45], [4.57, 1.98, 30.58]], "relaxed_positions_A": [[2.62, 3.3, 8.04], [1.03, 1.69, 7.44], [-0.5, 10.04, 8.28], [-1.35, 8.09, 7.76], [0.08, 6.88, 9.17], [4.27, 4.33, 9.32], [-0.1, 2.15, 9.55], [4.02, 0.12, 9.77], [3.09, 8.37, 10.04], [1.57, 6.3, 10.93], [2.74, 4.3, 11.14], [1.41, 2.41, 11.45], [2.74, 0.29, 11.94], [-1.4, 8.45, 12.48], [0.0, 6.5, 12.77], [4.05, 4.54, 13.06], [0.0, 2.5, 13.59], [4.12, 0.4, 14.07], [2.73, 8.68, 14.4], [1.4, 6.78, 14.73], [2.73, 4.69, 15.21], [1.33, 2.64, 15.73], [2.73, 0.69, 16.02], [-1.4, 8.92, 16.31], [0.0, 6.87, 16.84], [4.12, 4.77, 17.32], [0.0, 2.87, 17.65], [4.12, 0.97, 17.98], [2.73, 9.06, 18.46], [1.33, 7.02, 18.99], [2.73, 5.06, 19.27], [1.33, 3.11, 19.56], [2.73, 1.06, 20.09], [-1.33, 9.15, 20.57], [0.0, 7.25, 20.9], [-1.33, 5.35, 21.23], [0.0, 3.25, 21.71], [4.05, 1.2, 22.24], [2.73, 9.44, 22.53], [1.33, 7.48, 22.82], [2.73, 5.44, 23.34], [1.4, 3.34, 23.82], [2.75, 1.53, 24.14], [-1.21, 9.72, 24.4], [-0.11, 7.53, 24.95], [-1.27, 5.42, 25.42], [0.26, 3.49, 26.07], [3.84, 1.77, 26.22], [0.14, 0.05, 26.38], [1.72, 7.89, 26.74], [2.73, 5.88, 27.06], [1.92, 4.47, 28.67], [3.79, 2.63, 28.64], [-0.97, 9.94, 28.57], [1.74, 8.62, 29.02], [-0.81, 6.67, 28.8], [3.22, 8.11, 40.56], [1.85, 9.58, 40.45], [3.22, 5.47, 39.2], [1.85, 7.16, 39.2], [3.21, 8.04, 37.74], [1.85, 9.74, 37.73], [3.22, 5.5, 36.28], [1.85, 7.19, 36.28], [3.22, 8.04, 34.81], [1.85, 9.73, 34.82], [3.22, 5.49, 33.36], [1.85, 7.18, 33.36], [3.21, 8.03, 31.89], [1.84, 9.72, 31.9], [0.48, 0.43, 30.47], [1.86, 7.05, 30.55], [3.22, 3.02, 40.56], [1.85, 4.49, 40.45], [3.22, 0.38, 39.2], [1.85, 2.07, 39.2], [3.21, 2.95, 37.74], [1.85, 4.65, 37.73], [3.22, 0.4, 36.28], [1.85, 2.1, 36.28], [3.22, 2.95, 34.83], [1.85, 4.64, 34.83], [3.21, 0.39, 33.37], [1.85, 2.09, 33.38], [3.21, 2.92, 31.92], [1.86, 4.61, 31.94], [3.26, 5.46, 30.48], [1.82, 1.97, 30.7], [0.49, 8.11, 40.56], [-0.87, 9.58, 40.45], [0.49, 5.47, 39.2], [-0.87, 7.16, 39.2], [0.49, 8.04, 37.74], [-0.87, 9.74, 37.73], [0.49, 5.5, 36.28], [-0.87, 7.19, 36.28], [0.49, 8.04, 34.81], [-0.87, 9.73, 34.83], [0.49, 5.49, 33.36], [-0.87, 7.19, 33.34], [0.49, 8.02, 31.88], [-0.88, 9.72, 31.9], [3.19, 0.43, 30.48], [-0.87, 7.06, 30.51], [0.49, 3.02, 40.56], [-0.87, 4.49, 40.45], [0.49, 0.38, 39.2], [4.58, 2.07, 39.2], [0.49, 2.95, 37.74], [-0.87, 4.65, 37.73], [0.49, 0.4, 36.28], [4.58, 2.1, 36.28], [0.49, 2.95, 34.83], [-0.87, 4.65, 34.82], [0.49, 0.39, 33.37], [4.57, 2.08, 33.38], [0.49, 2.93, 31.92], [-0.86, 4.62, 31.89], [0.49, 5.45, 30.47], [4.55, 1.96, 30.59]], "largest_force_eV_per_A": 0.058}, "notes_on_the_results": {"warnings": ["The Fermi level has reached r²SCAN's own valence band, whose carriers hold it back, so the barriers are less sure. The edges are read just behind the relaxed atoms.", "The joined cell has rearranged, moving an atom of Sn in Ag₂ZnSnS₄ by 1.9 Å, and another search could end elsewhere.", "The crystals have begun to react or mix, and the values include that. These atoms have lost at least half of their shortest bonds to their own crystal, and are bonded to the other: 1 S of Ag₂ZnSnS₄ (from Sn to C)."]}, "run_times": ["structure search with the learned potential PET-MAD and D3 (120 atoms): 232 s on 16 vCPUs (AMD EPYC).", "r²SCAN+rVV10 potentials and edges of a bulk crystal in our DFT code (8 atoms): 5 s on 16 vCPUs (AMD EPYC).", "HSE06 band edges of a bulk crystal in our DFT code (8 atoms): 12 s on 16 vCPUs (AMD EPYC).", "r²SCAN+rVV10 relaxation of a slab in our DFT code, 6 runs (56 to 120 atoms): 41 to 2,023 s each on 16 vCPUs (AMD EPYC, Intel Xeon).", "r²SCAN+rVV10 single point of a slab in our DFT code, 5 runs (56 to 120 atoms): 49 to 503 s each on 16 vCPUs (AMD EPYC, Intel Xeon)."]}